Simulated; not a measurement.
{"formula": "Ba4Bi3SbO12", "space_group": "C2/m", "property": "Seebeck coefficient against doping and temperature", "of": {"carriers": "holes"}, "method": {"name": "Boltzmann equation at a constant relaxation time, on HSE06's bands with spin–orbit coupling, as our own script fitted them to its levels and r²SCAN's", "program": "The DFT code and BoltzTraP2 26.3.1", "known_error": "In our tests on 16 doped crystals with gaps under 1 eV in r²SCAN, it missed 66 measured coefficients by 20 μV/K in the median, and nine in ten by under 70. Our checks add no k-points between the lines that a note describes, so a value can occasionally be off by several times what they show, above all where many bands cross near an edge, as in a supercell."}, "notes": ["Each mass is that of one parabolic band with as many holes and the same conductivity or Seebeck coefficient.", "The values without an axis are for grains of all orientations side by side. In so low a symmetry the axes are the conductivity's principal ones, which are found anew at each doping and temperature.", "While one sign of carrier conducts, the coefficient depends on how the relaxation time changes with energy, and not on its length. The second set of values has scattering in proportion to the density of states, which in doped crystals missed measurements by more, nearly always falling short, and sometimes had the wrong sign.", "The highest power factor is sought among the dopings of 10¹⁷ to 10²¹ per cm³ that give the coefficient the carriers' own sign, and leave the Fermi level within 0.5 eV of the gap.", "Doping only moves the Fermi level in the static crystal's bands, which is crude at 10²¹ per cm³. Phonon drag and polarons are left out, and whether the crystal can be so doped or so heated isn't calculated."], "structure": {"cell": {"a": 10.55, "b": 6.095, "c": 10.618, "beta": 108.92}, "sites": [["Ba", "4i", 0.1297, 0, 0.3831], ["Ba", "4i", 0.3763, 0, 0.1275], ["Bi", "2a", 0, 0, 0], ["Bi", "4i", 0.2473, 0, 0.7482], ["Sb", "2d", 0, 0.5, 0.5], ["O", "4i", 0.0832, 0, 0.843], ["O", "4i", 0.4129, 0, 0.6421], ["O", "8j", 0.1295, 0.2682, 0.5986], ["O", "8j", 0.139, 0.2436, 0.1005]], "relaxed_in": "r²SCAN", "starting_structure": "a guess, made by putting other elements into another crystal's structure, and relaxing or resizing it with learned potentials"}, "values": {"net_doping_per_cm3": [1e+18, 1e+19, 1e+20, 1e+21], "seebeck_coefficient_microvolt_per_K": {"300 K": [600, 403, 212, 63], "600 K": [682, 484, 287, 100], "900 K": [715, 520, 322, 125]}, "seebeck_coefficient_with_scattering_by_density_of_states_microvolt_per_K": {"300 K": [560, 362, 174, 60], "600 K": [651, 453, 259, 96], "900 K": [688, 502, 306, 124]}, "seebeck_coefficient_by_axis_microvolt_per_K": {"best conducting": {"300 K": [595, 397, 205, 53], "600 K": [670, 471, 275, 90], "900 K": [704, 508, 310, 116]}, "second": {"300 K": [595, 397, 205, 53], "600 K": [670, 471, 275, 90], "900 K": [704, 507, 310, 115]}, "third": {"300 K": [669, 472, 285, 100], "600 K": [754, 556, 356, 134], "900 K": [764, 570, 370, 154]}}, "conductivity_over_relaxation_time_1e18_per_ohm_m_s": {"300 K": [0.044, 0.44, 4.3, 41], "600 K": [0.042, 0.42, 4.2, 39], "900 K": [0.04, 0.4, 4.0, 37]}, "conductivity_over_relaxation_time_by_axis_1e18_per_ohm_m_s": {"best conducting": {"300 K": [0.061, 0.6, 5.9, 49], "600 K": [0.054, 0.54, 5.3, 45], "900 K": [0.049, 0.48, 4.8, 42]}, "second": {"300 K": [0.061, 0.6, 5.9, 48], "600 K": [0.054, 0.54, 5.3, 45], "900 K": [0.049, 0.48, 4.8, 42]}, "third": {"300 K": [0.0099, 0.1, 1.1, 27], "600 K": [0.018, 0.18, 1.9, 28], "900 K": [0.023, 0.23, 2.3, 28]}}, "undoped_seebeck_coefficient_microvolt_per_K": {"600 K": -125, "900 K": -18}, "undoped_seebeck_coefficient_with_scattering_by_density_of_states_microvolt_per_K": {"600 K": -926, "900 K": -522}, "undoped_seebeck_coefficient_by_axis_microvolt_per_K": {"best conducting": {"600 K": -57, "900 K": 27}, "second": {"600 K": 116, "900 K": 107}, "third": {"600 K": -544, "900 K": -239}}, "undoped_conductivity_over_relaxation_time_1e18_per_ohm_m_s": {"600 K": 2.2e-05, "900 K": 0.003}, "undoped_conductivity_over_relaxation_time_by_axis_1e18_per_ohm_m_s": {"best conducting": {"600 K": 2.5e-05, "900 K": 0.0034}, "second": {"600 K": 2.3e-05, "900 K": 0.0032}, "third": {"600 K": 1.7e-05, "900 K": 0.0025}}, "undoped_carriers_of_each_sign_per_cm3": {"600 K": 220000000000000.0, "900 K": 3.5e+16}, "fermi_level_below_the_valence_band_top_eV": {"300 K": [-0.12, -0.06, 0.01, 0.15], "600 K": [-0.29, -0.17, -0.04, 0.14], "900 K": [-0.48, -0.3, -0.11, 0.13]}, "conductivity_mass_in_electron_masses": {"300 K": [0.65, 0.65, 0.65, 0.68], "600 K": [0.67, 0.67, 0.68, 0.71], "900 K": [0.71, 0.71, 0.71, 0.76]}, "seebeck_mass_in_electron_masses": {"300 K": [2.3, 2.3, 2.3, 2.2], "600 K": [2.1, 2.1, 2.1, 1.8], "900 K": [1.9, 1.9, 1.9, 1.6]}, "highest_power_factor_over_relaxation_time_1e10_W_per_m_K2_s": {"300 K": 22, "600 K": 49, "900 K": 66}, "doping_at_that_power_factor_per_cm3": {"300 K": 3e+20, "600 K": 4e+20, "900 K": 5e+20}, "seebeck_coefficient_at_that_power_factor_microvolt_per_K": {"300 K": 134, "600 K": 164, "900 K": 178}, "gap_of_these_bands_eV": 1.33}, "ground_state": {"method": "r²SCAN", "program": "dft", "energy_above_hull_meV_per_atom": 2, "magnetic_order": "none"}, "notes_on_the_results": {"notes": ["The bands are r²SCAN's, corrected by a fit to HSE06's own levels at 36 k-points. Near the edges the fit misses a point that is left out of it by about 2 meV, on average.", "The bands have a gap of 1.33 eV, against a gap of 0.89 eV in r²SCAN with spin–orbit coupling.", "Within 0.3 eV of their top, the valence bands have maxima at the zone-boundary point k = (0.5, 0.5, −0.5) (2 valleys). Here k is in the reciprocal axes of the conventional cell. Valleys with a barrier of under 15 meV between them count as one. Where two bands cross, the interpolation can make the crossing look like a valley.", "The sums count the calculated bands' states within 1.2 eV of the band edges, with BoltzTraP2's limit on the Fermi function's argument (fd._FD_XMAX) set to 60. For the second set, our script finds the mean squared velocity at each energy in bins of 0.005 meV, on up to eight randomly shifted k-meshes.", "BoltzTraP2 interpolated the bands from 1,126 k-points that symmetry leaves distinct, and misses further points near the edges by about 1 meV. The crystal's lattice planes lie up to 10.0 Å apart, so each k-point near a band edge was put on a line of 12 across the zone, at right angles to those planes. As a check, the sums were repeated with lines of half as many, and with a Fourier series that is smoother from one line to the next, each time with other random shifts. That changes the given tables of Seebeck coefficients and conductivities by 3% or less, with a coefficient's size taken as at least 86 μV/K and at most 500.", "At 900 K and light doping, the undoped crystal's own electrons and holes shrink the second set's values. Those values then hang on the gap.", "The undoped values hang on the gap, and the coefficient above all on the assumption that electrons and holes have the same relaxation time. At 600 and 900 K they hold only for a perfect crystal, since a real one's defects can outnumber so few carriers. At 300 K so few carriers cross the gap that they aren't given.", "The remaining notes are on the crystal's structure and ground state.", "At its size, the gap in r²SCAN is typically 20 to 40% too narrow, by our tests, and can be under half the real one."]}, "run_times": {"this_property": ["r²SCAN+SOC single point with band energies, 9 runs (20 atoms, 64 k-points): from 17 s (bands at 6 k-points) to 66 s (bands at 68 k-points) on 16 vCPUs (AMD EPYC), summing to 7.4 min.", "Gaussian-process model of a hybrid's correction to the bands, 3 runs: 1 to 2 s each on 4 vCPUs (AMD EPYC), summing to 4 s.", "HSE06+SOC single point with band energies, 3 runs (20 atoms, 15 k-points, light settings): from 70 s (bands at 9 k-points) to 86 s (bands at 12 k-points) on 32 vCPUs (AMD EPYC), summing to 4.0 min.", "r²SCAN+SOC single point with band energies, 8 runs (20 atoms, 64 k-points): from 69 s to 6.0 min (both of those: bands at 82 k-points) on 16 vCPUs (Intel Xeon), summing to 25 min.", "BoltzTraP2, band interpolation and Boltzmann transport, 3 runs (20 atoms, 3 bands): from 8 s (1,126 irreducible k-points) to 10 s (979 irreducible k-points) on 4 vCPUs (AMD EPYC), summing to 27 s.", "BoltzTraP2, band interpolation and search for valleys (20 atoms, 3 bands, 473 irreducible k-points): 5 s on 4 vCPUs (AMD EPYC).", "Together these used 11 vCPU-hours."]}}